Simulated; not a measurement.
{"material": "Pbca HfO₂(010) on Pnma YScO₃(110)", "family": "junctions of semiconductors and insulators", "design": {"substrate": "YScO3", "film": "HfO2 Pbca", "fit": 1}, "method": "One abrupt interface between two stoichiometric slabs in vacuum, at 0 K, with the film strained to the substrate. Indices are on the axes of each space group's standard setting. Each crystal was relaxed beforehand in r²SCAN+rVV10 in VASP. The learned potential PET-MAD ranked its faces and endings, and with D3 chose the arrangement, and but for magnetic metals and some other magnets set the film's thinning and inner displacements and each slab's far face, which DFT holds as they are. r²SCAN+rVV10 in our DFT code (PAW, 480 eV, dipole correction) relaxed up to 6 Å on each side of the interface, and the same atoms of each slab alone, for up to three pairs of endings. The values are those of the pair with the highest work of separation less the cost of its two cuts, which is the potential's less what the bare slabs gain in DFT. Band edges are those of the unstrained bulk crystals in HSE06, plus any spin–orbit shift from r²SCAN in VASP, lined up by the atoms' potentials in each slab's middle, and followed to the interface along any field there.", "check_against_measurements": {"summary": "The valence offsets were compared with published measurements on 103 pairs, whatever face was measured, and the conduction offsets on 40, many of them derived from measured gaps. They were 0.91 and 0.93 eV off (root mean square). Half of the valence offsets were within 0.38 eV, but 19 missed by over 1 eV, and the worst by 3.9 eV. Sorted afterwards, those with a face that is said to be made neutral by a partly filled plane, or with a warning of a field, did no better than predicting no change, and those with a gap of over 6 eV were about 1.2 eV off. The work and the dipole are unchecked. About a fifth of the library was added after this comparison: most of its magnets, ordered alloys and semimetals, every crystal of over 24 atoms, and those with Pr, Nd or a noble gas.", "properties": {"valence offset": {"bar": "missed, with a mean error in a change of 0.92 eV, against a bar of 0.35 and 1.76 for predicting no change", "least_change_taken_as_resolved": "0.95 eV"}, "conduction offset": {"bar": "missed, with a mean error in a change of 0.70 eV, against a bar of 0.35 and 1.42 for predicting no change", "least_change_taken_as_resolved": "0.95 eV"}}}, "warnings": ["Nothing tests how far the two crystals would react in time, or whether this interface could be grown. Other faces, endings or oxygen contents can give very different values."], "caution": "Some of these results are doubtful; see the notes after them.", "substrate": {"formula": "YScO3", "space_group": "Pnma", "lattice_lengths_A": [5.715, 7.888, 5.417], "face": "(110)", "cells_in_the_ending": 1, "outer_planes_before_relaxing": "O₂, YO at 0.7 Å, Sc₂ at 1.4 Å, YO at 2.1 Å (the cut goes through a plane of YO₃, and leaves it partly filled, with O₂)", "on_the_relaxed_bare_face": "each element's outermost atom lies at a depth of 0.0 Å for O, 0.5 Å for Y and 1.2 Å for Sc", "hse06_gap_eV": 6.3, "r2scan_rvv10_gap_without_spin_orbit_coupling_eV": 5.03, "spin_orbit_coupling_included": true, "bare_ionisation_energy_eV": 7.58, "bare_electron_affinity_eV": 1.27}, "film": {"formula": "HfO2", "space_group": "Pbca", "lattice_lengths_A": [5.037, 9.968, 5.214], "face": "(010)", "cells_in_the_ending": 1, "outer_planes_before_relaxing": "O₂, Hf₂ at 0.9 Å, O₂ at 1.8 Å, O₂ at 2.3 Å", "on_the_relaxed_bare_face": "each element's outermost atom lies at a depth of 0.0 Å for O and 1.1 Å for Hf", "note": "The lattice lengths are the unstrained crystal's, and the bare levels the strained film's.", "hse06_gap_eV": 6.01, "r2scan_rvv10_gap_without_spin_orbit_coupling_eV": 4.88, "spin_orbit_coupling_included": true, "bare_ionisation_energy_eV": 9.19, "bare_electron_affinity_eV": 3.18}, "fit": "2 cells of HfO₂(010) on 1 of YScO₃(110), with [001] along [001], in 52.8 Å² and 176 atoms; the film is strained by +3.9% and −3.3% in the plane and −0.5% along its normal", "values": {"valence_offset_eV": -0.72, "conduction_offset_eV": -1.02, "work_of_separation_J_per_m2": 2.86, "shortest_distance_across_A": 1.97, "interface_dipole_eV": 0.89, "alignment": "staggered (type II), with the lower conduction edge in HfO₂ and the higher valence edge in YScO₃"}, "standard_errors": {"work_of_separation_J_per_m2": 0.09, "valence_offset_eV": 0.2, "conduction_offset_eV": 0.2, "interface_dipole_eV": 1.06, "shortest_distance_across_A": 0.02}, "definitions": {"valence_offset_eV": "The film's valence edge less the substrate's.", "conduction_offset_eV": "The film's conduction edge less the substrate's.", "work_of_separation_J_per_m2": "The energy to part the interface into two relaxed slabs, with the film still strained.", "shortest_distance_across_A": "The shortest distance between an atom of the substrate and one of the film.", "interface_dipole_eV": "How far joining raises the film's levels against the substrate's, from where a common vacuum level puts them.", "standard_errors": "Rough allowances for tied endings, a field in a slab, charge in r²SCAN's bands or a semimetal's gap on the k-mesh. They aren't statistical, and leave out the method's own error."}, "search": ["the learned potential PET-MAD, with D3's dispersion, relaxed 32 placings of 2 pairs of endings, and has a work of separation of 2.91 J/m² for this one", "YScO₃ ends, before relaxing and in one cell of its face, in O₂, YO at 0.7 Å, Sc₂ at 1.4 Å, YO at 2.1 Å (the cut goes through a plane of YO₃, and leaves it partly filled, with O₂)", "HfO₂ ends, before relaxing and in one cell of its face, in O₂, Hf₂ at 0.9 Å, O₂ at 1.8 Å, O₂ at 2.3 Å"], "other_endings": ["in the same DFT with YScO₃ ending in Y, O₂ at 0.5 Å, O at 0.9 Å, Sc₂ at 1.5 Å (the cut goes through a plane of YO₃, and leaves it partly filled, with O₂), which ranks 0.08 J/m² behind: valence offset −0.32 eV, conduction offset −0.61 eV, dipole +3.01 eV and work of separation 2.68 J/m², with a bare ionisation energy of 5.86 eV for YScO₃ and Hf–O nearest across (its joined cell's furthest atom, of O, moved 1.94 Å; less sure, for a rearranged joined cell and a rearranged bare slab)", "another pair of endings ties with the first, in this ranking or in the potential's alone, so its values could have come first"], "bonding": "shortest distance across 1.97 Å (Hf–O, the film's atom first); contacts within 1.17 times their covalent radii and 0.7 Å of both atoms' shortest: Hf–O 5.7 per nm² at 1.97–2.07 Å, O–Sc 5.7 per nm² at 2.05–2.23 Å, O–Y 5.7 per nm² at 2.15–2.68 Å", "structure": {"cell_A": [[5.417, 0.0, 0.0], [0.0, 9.741, 0.0], [0.0, 0.0, 51.84]], "symbols": "O O Y O Sc Sc O Y O O O O Y O Sc Sc O Y O O O O Y O Sc Sc O Y O O O O Y O Sc Sc O Y O O O O Y O Sc Sc O Y O O O O Y O Sc Sc O Y O O O O Y O Sc Sc O Y O O O O Y O Sc Sc O Y O O O O Hf Hf O O O O Hf Hf O O O O Hf Hf O O O O Hf Hf O O O O Hf Hf O O O O Hf Hf O O O O Hf Hf O O O O Hf Hf O O O O Hf Hf O O O O Hf Hf O O O O Hf Hf O O O O Hf Hf O O O O Hf Hf O O O O Hf Hf O O O O Hf Hf O O O O Hf Hf O O", "substrate_atoms": 80, "positions_from_the_learned_potential_A": [[0.7, 5.64, 6.73], [3.44, 7.28, 7.26], [2.66, 5.24, 7.3], [3.9, 3.23, 7.44], [2.57, 2.07, 8.26], [5.25, 6.8, 7.98], [1.34, 0.5, 8.48], [2.68, 8.5, 8.96], [1.79, 3.79, 8.95], [4.27, 5.47, 9.21], [1.55, 6.61, 9.32], [4.78, 8.32, 9.48], [5.09, 3.46, 9.38], [3.81, 1.44, 9.68], [0.12, 0.33, 10.24], [2.6, 5.18, 10.41], [1.7, 8.98, 10.97], [0.08, 7.03, 11.21], [0.75, 2.13, 11.13], [3.72, 3.71, 11.42], [1.01, 5.01, 11.65], [3.38, 6.6, 11.76], [2.85, 1.66, 11.79], [4.4, 9.49, 12.04], [2.71, 8.38, 12.65], [0.0, 3.51, 12.65], [1.03, 7.31, 13.23], [2.61, 5.32, 13.51], [2.01, 0.43, 13.54], [4.39, 2.05, 13.76], [1.68, 3.3, 13.85], [4.71, 4.92, 14.07], [5.31, 0.02, 14.1], [3.73, 7.78, 14.38], [0.0, 6.71, 14.96], [2.71, 1.84, 14.96], [1.68, 5.63, 15.54], [0.1, 3.65, 15.83], [0.7, 8.49, 15.86], [3.73, 0.37, 16.07], [1.03, 1.62, 16.17], [3.41, 3.24, 16.38], [2.81, 8.09, 16.42], [4.39, 6.11, 16.7], [2.71, 5.03, 17.28], [0.0, 0.16, 17.28], [1.03, 3.95, 17.86], [2.61, 1.97, 18.14], [2.01, 6.82, 18.17], [4.39, 8.44, 18.39], [1.68, 9.68, 18.48], [4.71, 1.56, 18.7], [5.31, 6.41, 18.73], [3.73, 4.43, 19.01], [0.0, 3.35, 19.59], [2.71, 8.22, 19.59], [1.67, 2.27, 20.17], [0.09, 0.33, 20.49], [0.75, 5.15, 20.44], [3.81, 6.73, 20.6], [1.05, 8.06, 20.82], [3.37, 9.65, 20.98], [2.85, 4.75, 21.07], [4.42, 2.78, 21.37], [2.72, 1.72, 21.93], [0.04, 6.54, 21.78], [0.97, 0.7, 22.59], [2.57, 8.52, 22.85], [2.03, 3.48, 22.81], [4.5, 5.07, 23.01], [1.8, 6.35, 23.04], [4.7, 7.97, 23.17], [5.37, 3.0, 23.5], [3.68, 0.94, 23.53], [5.22, 9.7, 24.17], [2.85, 4.78, 24.27], [1.55, 8.69, 24.92], [0.24, 6.65, 24.67], [1.02, 4.51, 25.25], [3.71, 6.07, 25.6], [3.11, 6.31, 45.11], [1.95, 8.74, 45.11], [1.53, 7.06, 44.15], [3.53, 9.5, 44.15], [5.1, 8.24, 43.35], [5.38, 0.94, 43.35], [2.53, 8.16, 42.73], [2.53, 5.73, 42.73], [0.93, 9.41, 41.91], [4.13, 6.97, 41.91], [4.55, 0.22, 40.99], [0.5, 7.53, 40.99], [3.23, 7.51, 40.14], [1.82, 0.21, 40.14], [1.37, 6.96, 39.22], [3.68, 9.4, 39.22], [5.17, 5.78, 38.32], [5.3, 8.22, 38.32], [2.6, 0.89, 37.84], [2.46, 8.2, 37.84], [0.97, 9.45, 36.94], [4.08, 7.02, 36.94], [4.54, 8.9, 36.03], [0.51, 6.46, 36.03], [3.22, 6.46, 35.18], [1.83, 8.9, 35.18], [1.37, 7.02, 34.26], [3.68, 9.45, 34.26], [5.17, 8.2, 33.37], [5.3, 0.89, 33.37], [2.59, 8.22, 32.88], [2.46, 5.78, 32.88], [0.97, 9.4, 31.98], [4.08, 6.96, 31.99], [4.57, 0.24, 31.05], [0.53, 7.5, 31.11], [3.22, 7.6, 30.25], [1.82, 0.24, 30.17], [1.39, 7.02, 29.35], [3.7, 9.51, 29.28], [5.17, 5.72, 28.62], [5.29, 8.29, 28.56], [2.6, 0.89, 27.67], [2.5, 8.25, 27.99], [0.98, 9.24, 26.85], [4.08, 7.06, 27.28], [4.56, 8.67, 26.02], [0.77, 6.79, 26.74], [3.11, 1.44, 45.11], [1.95, 3.87, 45.11], [1.53, 2.19, 44.15], [3.53, 4.63, 44.15], [5.1, 3.37, 43.35], [5.38, 5.81, 43.35], [2.53, 3.29, 42.73], [2.53, 0.86, 42.73], [0.93, 4.54, 41.91], [4.13, 2.1, 41.91], [4.55, 5.09, 40.99], [0.5, 2.66, 40.99], [3.23, 2.64, 40.14], [1.82, 5.08, 40.14], [1.37, 2.09, 39.22], [3.68, 4.53, 39.22], [5.17, 0.91, 38.32], [5.3, 3.35, 38.32], [2.6, 5.76, 37.84], [2.46, 3.33, 37.84], [0.97, 4.58, 36.94], [4.08, 2.15, 36.94], [4.54, 4.03, 36.03], [0.51, 1.59, 36.03], [3.22, 1.59, 35.18], [1.83, 4.03, 35.18], [1.37, 2.15, 34.26], [3.68, 4.58, 34.26], [5.17, 3.33, 33.37], [5.3, 5.76, 33.37], [2.59, 3.35, 32.88], [2.46, 0.91, 32.88], [0.97, 4.53, 31.98], [4.08, 2.09, 31.99], [4.5, 5.03, 31.13], [0.45, 2.7, 30.91], [3.22, 2.52, 30.15], [1.85, 5.07, 30.26], [1.32, 2.02, 29.19], [3.67, 4.42, 29.37], [5.24, 0.9, 28.25], [5.13, 3.36, 28.0], [2.67, 5.75, 28.11], [2.38, 3.33, 27.9], [1.06, 4.75, 27.21], [4.08, 2.08, 26.78], [3.8, 3.24, 25.22], [0.26, 1.32, 25.71]], "relaxed_positions_A": [[0.7, 5.64, 6.73], [3.44, 7.28, 7.26], [2.66, 5.24, 7.3], [3.9, 3.23, 7.44], [2.57, 2.07, 8.26], [5.25, 6.8, 7.98], [1.34, 0.5, 8.48], [2.68, 8.5, 8.96], [1.79, 3.79, 8.95], [4.27, 5.47, 9.21], [1.55, 6.61, 9.32], [4.78, 8.32, 9.48], [5.09, 3.46, 9.38], [3.81, 1.44, 9.68], [0.12, 0.33, 10.24], [2.6, 5.18, 10.41], [1.7, 8.98, 10.97], [0.08, 7.03, 11.21], [0.75, 2.13, 11.13], [3.72, 3.71, 11.42], [1.01, 5.01, 11.65], [3.38, 6.6, 11.76], [2.85, 1.66, 11.79], [4.4, 9.49, 12.04], [2.71, 8.38, 12.65], [0.0, 3.51, 12.65], [1.03, 7.31, 13.23], [2.61, 5.32, 13.51], [2.01, 0.43, 13.54], [4.39, 2.05, 13.76], [1.68, 3.3, 13.85], [4.71, 4.92, 14.07], [5.31, 0.02, 14.1], [3.73, 7.78, 14.38], [0.0, 6.71, 14.96], [2.71, 1.84, 14.96], [1.68, 5.63, 15.54], [0.1, 3.65, 15.83], [0.7, 8.49, 15.86], [3.73, 0.37, 16.07], [1.03, 1.62, 16.17], [3.41, 3.24, 16.38], [2.81, 8.09, 16.42], [4.39, 6.11, 16.7], [2.71, 5.03, 17.28], [0.0, 0.16, 17.28], [1.03, 3.95, 17.86], [2.61, 1.97, 18.14], [2.01, 6.82, 18.17], [4.39, 8.44, 18.39], [1.68, 9.68, 18.48], [4.71, 1.56, 18.7], [5.31, 6.41, 18.73], [3.73, 4.43, 19.01], [0.0, 3.35, 19.59], [2.71, 8.22, 19.59], [1.67, 2.27, 20.18], [0.09, 0.34, 20.49], [0.75, 5.15, 20.45], [3.81, 6.73, 20.61], [1.05, 8.06, 20.83], [3.37, 9.65, 20.99], [2.84, 4.75, 21.06], [4.42, 2.78, 21.37], [2.73, 1.72, 21.93], [0.04, 6.54, 21.78], [0.98, 0.7, 22.6], [2.56, 8.51, 22.84], [2.03, 3.48, 22.81], [4.51, 5.07, 23.02], [1.8, 6.35, 23.04], [4.69, 7.97, 23.19], [5.38, 2.99, 23.49], [3.68, 0.95, 23.55], [5.22, 9.7, 24.17], [2.85, 4.77, 24.26], [1.54, 8.68, 24.93], [0.24, 6.63, 24.67], [1.02, 4.51, 25.25], [3.71, 6.05, 25.61], [3.1, 6.3, 45.1], [1.94, 8.74, 45.1], [1.52, 7.05, 44.14], [3.52, 9.49, 44.14], [5.09, 8.24, 43.33], [5.37, 0.93, 43.34], [2.52, 8.16, 42.72], [2.52, 5.72, 42.72], [0.92, 9.4, 41.9], [4.12, 6.97, 41.9], [4.54, 0.22, 40.98], [0.49, 7.52, 40.98], [3.22, 7.51, 40.13], [1.81, 0.2, 40.13], [1.36, 6.96, 39.21], [3.67, 9.39, 39.21], [5.16, 5.78, 38.31], [5.29, 8.21, 38.31], [2.59, 0.89, 37.83], [2.45, 8.19, 37.83], [0.96, 9.45, 36.93], [4.07, 7.02, 36.93], [4.53, 8.9, 36.02], [0.5, 6.46, 36.02], [3.21, 6.46, 35.17], [1.82, 8.9, 35.17], [1.36, 7.01, 34.25], [3.67, 9.45, 34.25], [5.16, 8.19, 33.36], [5.29, 0.89, 33.36], [2.58, 8.21, 32.87], [2.45, 5.78, 32.87], [0.96, 9.39, 31.97], [4.07, 6.96, 31.97], [4.55, 0.22, 31.06], [0.53, 7.48, 31.12], [3.21, 7.58, 30.25], [1.8, 0.22, 30.17], [1.37, 7.01, 29.34], [3.69, 9.5, 29.28], [5.16, 5.71, 28.63], [5.28, 8.28, 28.57], [2.58, 0.88, 27.68], [2.49, 8.25, 27.98], [0.98, 9.22, 26.84], [4.06, 7.05, 27.28], [4.56, 8.67, 26.03], [0.76, 6.78, 26.76], [3.1, 1.43, 45.1], [1.94, 3.87, 45.1], [1.52, 2.18, 44.14], [3.52, 4.62, 44.14], [5.09, 3.37, 43.33], [5.37, 5.8, 43.34], [2.52, 3.29, 42.72], [2.52, 0.85, 42.72], [0.92, 4.53, 41.9], [4.12, 2.1, 41.9], [4.54, 5.09, 40.98], [0.49, 2.65, 40.98], [3.22, 2.64, 40.13], [1.81, 5.07, 40.13], [1.36, 2.09, 39.21], [3.67, 4.52, 39.21], [5.16, 0.91, 38.31], [5.29, 3.34, 38.31], [2.59, 5.76, 37.83], [2.45, 3.32, 37.83], [0.96, 4.58, 36.93], [4.07, 2.15, 36.93], [4.53, 4.02, 36.02], [0.5, 1.59, 36.02], [3.21, 1.59, 35.17], [1.82, 4.02, 35.17], [1.36, 2.14, 34.25], [3.67, 4.58, 34.25], [5.16, 3.32, 33.36], [5.29, 5.76, 33.36], [2.58, 3.34, 32.87], [2.45, 0.91, 32.87], [0.96, 4.52, 31.97], [4.07, 2.09, 31.97], [4.48, 5.02, 31.13], [0.45, 2.68, 30.92], [3.21, 2.5, 30.15], [1.84, 5.05, 30.26], [1.3, 2.01, 29.18], [3.67, 4.42, 29.37], [5.21, 0.9, 28.27], [5.11, 3.35, 28.0], [2.65, 5.74, 28.11], [2.36, 3.32, 27.9], [1.05, 4.74, 27.21], [4.07, 2.06, 26.77], [3.81, 3.24, 25.23], [0.25, 1.3, 25.73]], "largest_force_eV_per_A": 0.033}, "notes_on_the_results": {"warnings": ["YScO₃'s bare levels, and so the dipole, are those of its partly filled plane, and may be far from a real surface's. So may the line-up, where the crystals hardly bond.", "The joined cell has rearranged, moving an atom of O in HfO₂ by 1.4 Å, and another search could end elsewhere.", "The crystals have begun to react or mix, and the values include that. These atoms have lost at least half of their shortest bonds to their own crystal, and are bonded to the other: 1 O of HfO₂ (from Hf to Sc).", "Alone, the slab of HfO₂ has rearranged, moving an atom of O by 2.2 Å. Its bare levels are that slab's, and the work is measured against it."]}, "run_times": ["structure search with the learned potential PET-MAD and D3 (176 atoms): 493 s on 16 vCPUs (AMD EPYC).", "r²SCAN+rVV10 potentials and edges of a bulk crystal in our DFT code, 2 runs (20 to 24 atoms): 12 to 13 s each on 16 vCPUs (AMD EPYC, Intel Xeon).", "HSE06 band edges of a bulk crystal in our DFT code, 2 runs (20 to 24 atoms): 14 to 25 s each on 60 vCPUs (AMD EPYC).", "r²SCAN+rVV10 relaxation of a slab in our DFT code, 5 runs (80 to 176 atoms): 53 to 988 s each on 16 vCPUs (AMD EPYC, Intel Xeon).", "r²SCAN+rVV10 single point of a slab in our DFT code, 5 runs (80 to 176 atoms): 24 to 170 s each on 16 vCPUs (AMD EPYC, Intel Xeon)."]}